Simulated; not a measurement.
{"formula": "Ba2GeS3F2", "space_group": "Pnma", "property": "band gap", "method": {"name": "HSE06, without phonons or spin–orbit coupling, but for the values that name the coupling", "program": "dft", "known_error": "In our tests on 150 semiconductors to which it gave 1 to 4 eV, HSE06 missed the measured gap by 0.3 eV on average, and was up to about 1 eV too narrow in ionic ones."}, "notes": ["HSE06's band edges were sought on its k-mesh, at points where the ground state's bands lie at or near their edges, and where its own levels pointed to a narrower gap. So a place that symmetry doesn't fix is usually taken from those bands, and is only rough.", "Coordinates of k are in the reciprocal axes of the conventional cell."], "values": {"band_gap_eV": 3.79, "gap_type": "indirect", "valence_top_at": "Γ", "conduction_bottom_at": "near k = (0.42, 0, 0.43)", "least_direct_gap_eV": 4.02, "least_direct_gap_at": "Γ", "band_gap_with_spin_orbit_eV": 3.77}, "structure": {"cell": {"a": 6.12, "b": 18.855, "c": 6.389}, "sites": [["Ba", "8d", 0.2467, 0.0786, 0.0035], ["Ge", "4c", 0.3378, 0.25, 0.4035], ["S", "4c", 0.2163, 0.25, 0.0664], ["S", "8d", 0.2451, 0.1458, 0.5197], ["F", "8d", 0.0011, 0.0014, 0.7472]], "relaxed_in": "r²SCAN", "starting_structure": "a guess, made by putting other elements into another crystal's structure, and relaxing or resizing it with learned potentials"}, "ground_state": {"method": "r²SCAN", "program": "dft", "energy_above_hull_meV_per_atom": 0, "band_gap_eV": 3.07, "magnetic_order": "none"}, "notes_on_the_results": {"notes": ["The gap with spin–orbit coupling is HSE06's, less the 0.02 eV that the coupling takes from the gap in r²SCAN on this structure."]}, "run_times": {"this_property": ["HSE06 single point with band energies (32 atoms, 9 k-points, bands at 9 k-points): 52 s on 16 vCPUs (AMD EPYC).", "r²SCAN+SOC single point with band energies (32 atoms, 12 k-points, with a search for the band edges over many further k-points): 35 s on 16 vCPUs (AMD EPYC).", "Together these used 23 vCPU-minutes.", "Of these, the runs added for a study of the band edges with spin–orbit coupling (methods run: r²SCAN+SOC) used 9.3 vCPU-minutes.", "A calculation may also rest on runs that weren't added for it."]}}